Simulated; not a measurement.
{"series": "Selective deposition: Mo(CO)₆ [hexacarbonylmolybdenum] on a layer of AcOH [acetic acid] on each surface", "what_changes": "the surface", "about": "These values are gathered from the members' own records, and the series may have further members that aren't given here. A pair of members is compared in the methods that have both. The methods disagree on it if two put it in opposite orders, each by more than any stated margin, and it's otherwise too close to tell if one is within that margin. Signs are counted likewise. A percentage is null where the mean size is within the margin. Agreement between methods doesn't show that they're right.", "quantities": [{"quantity": "the whole precursor's adsorption energy on the full layer, in eV", "methods_and_checks": ["Plane-wave PAW DFT on slabs in the DFT code. Learned potentials proposed the structures, r²SCAN+rVV10 converged them, and any other method is a single point on those. Energies have no zero-point terms. Each member has the fastest of its searched reactions, by transition-state theory at 250 °C and 10 Pa, so the sort can change along the series. A product can fall back until its by-product leaves, or until a further step uses it up, which is assumed to take a second. An H atom that splits off an arriving molecule on a metal is assumed not to return. The layer is one packing in a small periodic cell, on an ideal slab, and a missing molecule repeats in every cell. A real layer has a range of gaps, and boundaries and dirt, and can spread aside to make room. A co-reactant can also change it, as by hydrolysing a silane's remaining ligands. So these numbers don't say whether a real film grows. No barrier in a layer has been checked against a measurement. Forty cases on layers were searched again, from another seed and with twice the effort. In r²SCAN+rVV10, 76 bound states moved by 0.06 eV on average (5% of the binding), and three were lower by 0.2 to 0.9 eV. 126 reactions' tops moved by 0.15 eV (13% of their mean distance from the gas's level): 12 were lower by 0.2 to 1.3 eV, and 14 higher by 0.2 to 1.0. So the fastest rate at 250 °C moved over a hundredfold on 17 of 75 faces. Both searches share their potentials and their rules for sites, and can miss the same path. These are calculated steps on ideal slabs, and no forecast of whether or where a film grows, even where the methods agree. A rule that we built on such steps called 22 of 50 published cases of selective deposition rightly (44%), where always saying “no selectivity” gets 25."], "members": [{"member": "amorphous Al₂O₃ with 7.2 OH per nm²", "r²SCAN+rVV10": -0.57, "rev-vdW-DF2": -0.4, "optB88-vdW": -0.69, "HSE06-D3(BJ)": -0.55, "ωB97M-V": -0.63}, {"member": "amorphous SiO₂ with 4.1 OH per nm²", "r²SCAN+rVV10": -0.7, "rev-vdW-DF2": -0.55, "optB88-vdW": -0.85, "HSE06-D3(BJ)": -0.73, "ωB97M-V": -0.75}, {"member": "amorphous Si₃N₄ with 4.3 NH₂ and 4.3 NH per nm²", "r²SCAN+rVV10": -0.62, "rev-vdW-DF2": -0.51, "optB88-vdW": -0.78, "HSE06-D3(BJ)": -0.64, "ωB97M-V": -0.68}, {"member": "bare Mo(110)", "r²SCAN+rVV10": -0.58, "rev-vdW-DF2": -0.45, "optB88-vdW": -0.69}, {"member": "bare W(110)", "r²SCAN+rVV10": -0.39, "rev-vdW-DF2": -0.31, "optB88-vdW": -0.48}]}, {"quantity": "the energy of the fastest reaction's top on the full layer, from the reactants, in eV", "methods_and_checks": ["Plane-wave PAW DFT on slabs in the DFT code. Learned potentials proposed the structures, r²SCAN+rVV10 converged them, and any other method is a single point on those. Energies have no zero-point terms. Each member has the fastest of its searched reactions, by transition-state theory at 250 °C and 10 Pa, so the sort can change along the series. A product can fall back until its by-product leaves, or until a further step uses it up, which is assumed to take a second. An H atom that splits off an arriving molecule on a metal is assumed not to return. The layer is one packing in a small periodic cell, on an ideal slab, and a missing molecule repeats in every cell. A real layer has a range of gaps, and boundaries and dirt, and can spread aside to make room. A co-reactant can also change it, as by hydrolysing a silane's remaining ligands. So these numbers don't say whether a real film grows. No barrier in a layer has been checked against a measurement. Forty cases on layers were searched again, from another seed and with twice the effort. In r²SCAN+rVV10, 76 bound states moved by 0.06 eV on average (5% of the binding), and three were lower by 0.2 to 0.9 eV. 126 reactions' tops moved by 0.15 eV (13% of their mean distance from the gas's level): 12 were lower by 0.2 to 1.3 eV, and 14 higher by 0.2 to 1.0. So the fastest rate at 250 °C moved over a hundredfold on 17 of 75 faces. Both searches share their potentials and their rules for sites, and can miss the same path. These are calculated steps on ideal slabs, and no forecast of whether or where a film grows, even where the methods agree. A rule that we built on such steps called 22 of 50 published cases of selective deposition rightly (44%), where always saying “no selectivity” gets 25."], "members": [{"member": "amorphous Al₂O₃ with 7.2 OH per nm²", "note": "[C₂H₃O₂]* + Mo(CO)₆ → [C₂H₃O₂]Mo(CO)₅* + CO, where the inhibitor's group is in square brackets.", "r²SCAN+rVV10": 0.72, "rev-vdW-DF2": 0.92, "optB88-vdW": 0.58, "HSE06-D3(BJ)": 0.76, "ωB97M-V": 0.58}, {"member": "amorphous SiO₂ with 4.1 OH per nm²", "note": "[C₂H₃O₂]* + Mo(CO)₆ → [C₂H₃O₂]Mo(CO)₅* + CO, where the inhibitor's group is in square brackets. Its top is a constrained structure, and no saddle.", "r²SCAN+rVV10": 0.69, "rev-vdW-DF2": 0.84, "optB88-vdW": 0.56, "HSE06-D3(BJ)": 0.77, "ωB97M-V": 0.68}, {"member": "amorphous Si₃N₄ with 4.3 NH₂ and 4.3 NH per nm²", "note": "[C₂H₃O₂]* + Mo(CO)₆ → [C₂H₃O₂]Mo(CO)₅* + CO, where the inhibitor's group is in square brackets.", "r²SCAN+rVV10": 0.68, "rev-vdW-DF2": 0.88, "optB88-vdW": 0.55, "HSE06-D3(BJ)": 0.77, "ωB97M-V": 0.66}, {"member": "bare Mo(110)", "note": "[O]* + Mo(CO)₆ → [O]Mo(CO)₅* + CO, where the inhibitor's group is in square brackets. Its top is a constrained structure, and no saddle.", "r²SCAN+rVV10": 0.43, "rev-vdW-DF2": 0.72, "optB88-vdW": 0.5}, {"member": "bare W(110)", "note": "[C₂H₃O₂]* + Mo(CO)₆ → [C₂H₃O₂]Mo(CO)₅* + CO, where the inhibitor's group is in square brackets.", "r²SCAN+rVV10": 0.96, "rev-vdW-DF2": 1.1, "optB88-vdW": 0.84}]}, {"quantity": "the whole precursor's adsorption energy on the layer with one molecule missing, in eV", "methods_and_checks": ["Plane-wave PAW DFT on slabs in the DFT code. Learned potentials proposed the structures, r²SCAN+rVV10 converged them, and any other method is a single point on those. Energies have no zero-point terms. Each member has the fastest of its searched reactions, by transition-state theory at 250 °C and 10 Pa, so the sort can change along the series. A product can fall back until its by-product leaves, or until a further step uses it up, which is assumed to take a second. An H atom that splits off an arriving molecule on a metal is assumed not to return. The layer is one packing in a small periodic cell, on an ideal slab, and a missing molecule repeats in every cell. A real layer has a range of gaps, and boundaries and dirt, and can spread aside to make room. A co-reactant can also change it, as by hydrolysing a silane's remaining ligands. So these numbers don't say whether a real film grows. No barrier in a layer has been checked against a measurement. Forty cases on layers were searched again, from another seed and with twice the effort. In r²SCAN+rVV10, 76 bound states moved by 0.06 eV on average (5% of the binding), and three were lower by 0.2 to 0.9 eV. 126 reactions' tops moved by 0.15 eV (13% of their mean distance from the gas's level): 12 were lower by 0.2 to 1.3 eV, and 14 higher by 0.2 to 1.0. So the fastest rate at 250 °C moved over a hundredfold on 17 of 75 faces. Both searches share their potentials and their rules for sites, and can miss the same path. These are calculated steps on ideal slabs, and no forecast of whether or where a film grows, even where the methods agree. A rule that we built on such steps called 22 of 50 published cases of selective deposition rightly (44%), where always saying “no selectivity” gets 25."], "members": [{"member": "amorphous Al₂O₃ with 7.2 OH per nm²", "r²SCAN+rVV10": -0.74, "rev-vdW-DF2": -0.56, "optB88-vdW": -0.88, "HSE06-D3(BJ)": -0.74, "ωB97M-V": -0.79}, {"member": "amorphous SiO₂ with 4.1 OH per nm²", "r²SCAN+rVV10": -0.65, "rev-vdW-DF2": -0.51, "optB88-vdW": -0.78, "HSE06-D3(BJ)": -0.65, "ωB97M-V": -0.68}, {"member": "amorphous Si₃N₄ with 4.3 NH₂ and 4.3 NH per nm²", "r²SCAN+rVV10": -0.63, "optB88-vdW": -0.77, "HSE06-D3(BJ)": -0.65, "ωB97M-V": -0.67}, {"member": "bare Mo(110)", "r²SCAN+rVV10": -0.66, "rev-vdW-DF2": -0.5, "optB88-vdW": -0.74}, {"member": "bare W(110)", "r²SCAN+rVV10": -0.37, "rev-vdW-DF2": -0.31}]}, {"quantity": "the energy of the fastest reaction's top on the layer with one molecule missing, from the reactants, in eV", "methods_and_checks": ["Plane-wave PAW DFT on slabs in the DFT code. Learned potentials proposed the structures, r²SCAN+rVV10 converged them, and any other method is a single point on those. Energies have no zero-point terms. Each member has the fastest of its searched reactions, by transition-state theory at 250 °C and 10 Pa, so the sort can change along the series. A product can fall back until its by-product leaves, or until a further step uses it up, which is assumed to take a second. An H atom that splits off an arriving molecule on a metal is assumed not to return. The layer is one packing in a small periodic cell, on an ideal slab, and a missing molecule repeats in every cell. A real layer has a range of gaps, and boundaries and dirt, and can spread aside to make room. A co-reactant can also change it, as by hydrolysing a silane's remaining ligands. So these numbers don't say whether a real film grows. No barrier in a layer has been checked against a measurement. Forty cases on layers were searched again, from another seed and with twice the effort. In r²SCAN+rVV10, 76 bound states moved by 0.06 eV on average (5% of the binding), and three were lower by 0.2 to 0.9 eV. 126 reactions' tops moved by 0.15 eV (13% of their mean distance from the gas's level): 12 were lower by 0.2 to 1.3 eV, and 14 higher by 0.2 to 1.0. So the fastest rate at 250 °C moved over a hundredfold on 17 of 75 faces. Both searches share their potentials and their rules for sites, and can miss the same path. These are calculated steps on ideal slabs, and no forecast of whether or where a film grows, even where the methods agree. A rule that we built on such steps called 22 of 50 published cases of selective deposition rightly (44%), where always saying “no selectivity” gets 25."], "members": [{"member": "amorphous Al₂O₃ with 7.2 OH per nm²", "note": "[C₂H₃O₂]* + Mo(CO)₆ → [C₂H₃O₂]Mo(CO)₅* + CO, where the inhibitor's group is in square brackets.", "r²SCAN+rVV10": 0.51, "rev-vdW-DF2": 0.7, "optB88-vdW": 0.33, "HSE06-D3(BJ)": 0.58, "ωB97M-V": 0.53}, {"member": "amorphous SiO₂ with 4.1 OH per nm²", "note": "Mo(CO)₆ → Mo(CO)₅* + CO.", "r²SCAN+rVV10": 0.75, "rev-vdW-DF2": 0.91, "optB88-vdW": 0.51, "HSE06-D3(BJ)": 0.71, "ωB97M-V": 0.57}, {"member": "amorphous Si₃N₄ with 4.3 NH₂ and 4.3 NH per nm²", "note": "[C₂H₃O₂]* + Mo(CO)₆ → [C₂H₃O₂]Mo(CO)₅* + CO, where the inhibitor's group is in square brackets.", "r²SCAN+rVV10": 0.57, "rev-vdW-DF2": 0.72, "optB88-vdW": 0.41, "HSE06-D3(BJ)": 0.63, "ωB97M-V": 0.56}, {"member": "bare Mo(110)", "note": "Mo(CO)₆ → Mo(CO)₅* + CO*. No top was located."}, {"member": "bare W(110)", "note": "[C₂H₃O₂]* + Mo(CO)₆ → [C₂H₃O₂]Mo(CO)₅* + CO, where the inhibitor's group is in square brackets. The full layer has an easier path, which does worse without the missing molecule.", "r²SCAN+rVV10": 1.69, "rev-vdW-DF2": 1.79, "optB88-vdW": 1.54}]}]}